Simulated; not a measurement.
{"reaction": "WOF4 + Si2H6 → WO(SiH3)F3 + SiH3F", "what": "Silylation in the gas: F on W changes places with SiH3 on the Si of Si2H6.", "about": "One reaction of two uncharged molecules in the gas. The first is a precursor for atomic layer or chemical vapour deposition, a fragment of one or the product of its earlier exchanges, and the other a co-reactant, etchant, by-product or radical that it may meet. Such reactions run where doses overlap, and are only analogues of those on a surface. The reaction was listed by rule, so the same pair may react faster in another way, and its molecules may never have been made. Each is taken as a monomer, though some, such as BH3 and many of Al's, dimerise. Formulas show which atoms are joined, and no multiple bonds.", "method": {"program": "PySCF 2.15.1, in Gaussian basis sets with density fitting. Elements beyond Kr have scalar-relativistic core potentials, and lighter ones no relativity.", "search": "The learned potential OrbMol-v2 searched each molecule's shapes, conformers and spins. It sought the path from random guesses with the bonds half made, and by drawing the free molecules together, and followed each saddle down on both sides. Isomers of one complex are taken to interconvert freely.", "structures": "The lowest few forms of each molecule and the lowest path's saddles were relaxed in ωB97X-D3(BJ), in def2-TZVP with def2-SVP on C and H. So were that path's intermediates, and the reactants' complex and the deepest one where the potential binds them by over 34 kJ/mol, in one whole spin. That functional also gave the harmonic vibrations (by finite differences), the dipoles, the Mayer bond orders and the Hirshfeld charges, whose free atoms are spherical, spin-restricted Hartree–Fock ones.", "energies": "Single points on those structures in def2-TZVPD, with no counterpoise correction. ωB97M-V is the main method, and each molecule has the spin that is lowest in it. Open shells are unrestricted, and so is a singlet saddle, pair's complex or molecule with a partly filled d shell, where ωB97X-D3(BJ) finds that lower. Those states were tested for stability only in that functional, from which the others start. The d⁰ molecules of Cr, Ru and Os were tested too, unless a doubt says otherwise, but are taken as open shells only where all four functionals prefer that by 8 kJ/mol or more, since exact exchange favours it. Other singlet molecules are restricted and untested. r²SCAN has no exact exchange, and usually puts barriers too low. Spin–orbit coupling is left out, but for the levels of free O, OH and halogen atoms, which are from separate first-order PBE0 runs in our DFT code.", "CCSD(T)": "On restricted Hartree–Fock orbitals with a frozen core, in def2-TZVPP, plus MP2's change on going to def2-QZVPP. It isn't extrapolated to a complete basis. Transition metals' outer s and p shells, and the d shells of Ga to Br and In to I, are correlated in these valence bases with no counterpoise correction, which overbinds their saddles and complexes (by up to 26 kJ/mol, or 39%, in a few tests in MP2).", "thermal_terms": "Ideal gases at 1 bar, of rigid rotors with unscaled harmonic vibrations, each in one conformer. The entropy of modes under about 100 cm⁻¹ is damped by Grimme's formula. All the methods share these terms."}, "known_errors": ["Against measurements on small molecules, ωB97M-V missed three of our five marks. Its reaction enthalpies are off by 7 kJ/mol on average (8%) in 27 cases with no transition metal, which passed, and by 20 (24%) in 14 with one, which missed. Its 16 rates of abstraction are off threefold on average, which passed. Its 12 other rates are off twentyfold, and their changes between like cases by 106%, which missed. The worst are its only two of transition metals: Ti(NMe2)4 with NH3 is ten million times too slow, for no known reason, and Fe(CO)4 with H2, which changes spin, 20,000 times too fast. Its 20 activation energies are off by 7 kJ/mol (42%), which missed. In that order CCSD(T), which lacks that Ti case, is off by 6%, 16%, elevenfold, eightfold and 21%. Four more cases have no calculated rate. Nearly all the rates are of silanes and germanes, and none is of Mo, W, Ru, Rh or Ir, nor of an exchange between centres, a silylation, an addition to an oxo or a transfer of O.", "In 47 random cases with a rate, most of them small, a separate search from other random starts gave one over ten times higher in 1 (2%), by 300,000 times, and over ten times lower in 2.", "DFT refines only the potential's lowest saddle for a stage, unless that fails. "], "molecules": {"WOF4": {"spin": "singlet", "reacting_bonds": ["W–F 1.85 Å, order 1.02"], "charges_e": ["W +1.01"], "dipole_D": 0.39, "symmetry_number": 4}, "Si2H6": {"spin": "singlet", "reacting_bonds": ["Si–Si 2.33 Å, order 0.95"], "charges_e": ["Si +0.20"], "dipole_D": 0.0, "symmetry_number": 6}, "WO(SiH3)F3": {"spin": "singlet", "reacting_bonds": ["W–Si 2.57 Å, order 0.94"], "charges_e": ["W +0.81"], "dipole_D": 1.28, "symmetry_number": 1}, "SiH3F": {"spin": "singlet", "reacting_bonds": ["Si–F 1.61 Å, order 1.06"], "charges_e": ["Si +0.43"], "dipole_D": 1.32, "symmetry_number": 3}}, "reaction_enthalpy_at_298_K_kJ_mol": {"ωB97M-V": -4.4, "PW6B95-D3(BJ)": -0.5, "PBE0-D3(BJ)": 8.5, "r²SCAN-D4": 17.0, "CCSD(T)": -3.4, "range": "21.4 kJ/mol, of values near zero", "signs": "differ"}, "of_which_zero_point_kJ_mol": 1.9, "reaction_entropy_at_298_K_J_mol_K": 17.2, "ωB97M-V_reaction_free_energy_at_1_bar_kJ_mol": {"100 °C": -10.6, "200 °C": -11.9, "300 °C": -13.2, "400 °C": -14.4}, "paths": [{"whole_spin": "singlet", "tries": 240, "path": "The lowest found, which DFT didn't confirm whole, so it has no rate. A lower one may exist.", "stages": [{"saddle_between": "an intermediate that of the reacting bonds has only the old W–F and the new W–Si and the products' complex, by descents in DFT", "imaginary_mode_cm-1": "63i", "enthalpy_over_the_free_reactants_at_298_K_kJ_mol": {"ωB97M-V": 132.4, "PW6B95-D3(BJ)": 132.3, "PBE0-D3(BJ)": 143.0, "r²SCAN-D4": 148.6, "CCSD(T)": 141.3, "range": "16.3 kJ/mol, 12% of their mean size", "signs": "agree"}, "of_which_zero_point_kJ_mol": 4.3, "entropy_at_298_K_J_mol_K": -150.5, "parting": ["W–F 1.98 Å, order 0.70", "Si–Si 2.87 Å, order 0.26"], "forming": ["W–Si 2.62 Å, order 0.71", "Si–F 3.11 Å, order 0.03"], "charge_on_the_first_reactants_atoms_e": -0.43, "structure_Å": "W 0.00 0.00 0.00; F 0.40 1.21 1.36; F -0.70 1.26 -1.17; F -1.87 -0.13 0.66; F 0.24 -1.52 1.09; O 1.44 -0.23 -0.86; Si -2.34 -3.20 0.53; H -0.96 -3.72 0.58; H -2.78 -2.39 1.67; H -3.31 -4.24 0.11; Si -1.17 -1.70 -1.61; H -2.47 -2.26 -0.71; H -0.69 -3.03 -2.07; H -2.18 -1.25 -2.61"}], "lowest_complexes_found": [{"what": "the products' complex", "enthalpy_over_the_free_reactants_at_298_K_kJ_mol": {"ωB97M-V": -32.8, "PW6B95-D3(BJ)": -26.8, "PBE0-D3(BJ)": -12.5, "r²SCAN-D4": -9.1, "range": "23.7 kJ/mol, 117% of their mean size", "signs": "agree"}, "entropy_at_298_K_J_mol_K": -130.5, "parting": ["W–F 2.51 Å, order 0.12", "Si–Si 4.81 Å, order 0.00"], "forming": ["W–Si 2.58 Å, order 0.93", "Si–F 1.64 Å, order 0.88"], "charge_on_the_first_reactants_atoms_e": -0.2}]}], "doubts": ["Some of these results are doubtful; see the notes after them."], "notes_on_the_results": {"doubts": ["On the potential the singlet saddle's descent towards the reactants stops in a strained form, about 128 kJ/mol over them. The way between the two wasn't sought, so the barrier may be higher.", "In DFT the singlet path stops at an intermediate, and the rest of the way wasn't followed, so a higher saddle may have been missed."]}, "run_times": ["search over shapes, conformers and spins, with the learned potential OrbMol-v2, 4 runs (5 to 9 atoms): 13 to 22 s each on 4 vCPUs (AMD EPYC, Intel Xeon).", "ωB97X-D3(BJ) relaxations and vibrations, and single points in four functionals, in PySCF, 2 runs (6 to 9 atoms): 185 to 342 s each on 8 vCPUs (AMD EPYC, Intel Xeon).", "ωB97X-D3(BJ) relaxations and vibrations, and single points in four functionals, in PySCF, 2 runs (5 to 8 atoms): 30 to 60 s each on 4 vCPUs (AMD EPYC).", "search for a reaction's path, with the learned potential OrbMol-v2, 2 runs (14 atoms): 461 to 787 s each on 16 vCPUs (AMD EPYC).", "ωB97X-D3(BJ) saddle search and vibrations, and single points in four functionals, in PySCF (14 atoms): 2,181 s on 16 vCPUs (Intel Xeon).", "ωB97X-D3(BJ) relaxation of a complex, its vibrations, and single points in four functionals, in PySCF (14 atoms): 685 s on 16 vCPUs (AMD EPYC).", "CCSD(T) in a triple-zeta basis, and MP2 in that and a quadruple-zeta one, in PySCF (14 atoms): 3,252 s on 32 vCPUs (Intel Xeon).", "CCSD(T) in a triple-zeta basis, and MP2 in that and a quadruple-zeta one, in PySCF (6 atoms): 486 s on 8 vCPUs (AMD EPYC).", "CCSD(T) in a triple-zeta basis, and MP2 in that and a quadruple-zeta one, in PySCF, 2 runs (5 to 8 atoms): 18 to 59 s each on 4 vCPUs (AMD EPYC).", "CCSD(T) in a triple-zeta basis, and MP2 in that and a quadruple-zeta one, in PySCF (9 atoms): 643 s on 16 vCPUs (AMD EPYC)."]}